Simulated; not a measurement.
{"subject": "Diffusion of Ti in place of Rh, with one Rh vacancy, along the Σ3 (111)[1-10] symmetric tilt boundary of RhAl (CsCl type)", "series": ["Vacancies, alone or with a guest, diffusing along the Σ3 (111)[1-10] symmetric tilt boundary of RhAl (CsCl type), in which the moving element changes", "Diffusion of Ti in place of Rh, with one Rh vacancy, along grain boundaries of RhAl (CsCl type), in which the boundary changes"], "method": "Plane-wave PAW r²SCAN, at a cutoff of 450 eV, with no spin–orbit coupling, zero-point energy, tunnelling or entropy. The periodic cell has 112 sites and one defect, 8.4 Å from its images. Its size is fixed, as are the atoms at its second boundary, 12.4 Å away. The perfect crystal's cell has 128 sites, and meshes that are about as dense. The perfect crystal's lowest form was also relaxed in r²SCAN in a cell of 432 sites. That changes its lowest energy by -0.13 eV in r²SCAN, and the segregation energies count from there. PBEsol and RPBE take r²SCAN's change. The perfect crystal's barriers are still the smaller cell's. A learned potential proposed the defect's forms and the hops between them, some of several atoms at once, within about 4.5 Å of the boundary. An optimiser of ours then relaxed on r²SCAN's forces the forms that might be lowest, and the forms and saddles of the lowest routes, aiming at 0.03 eV/Å, on 6 k-points and with a Gaussian smearing of 0.25 eV. Those runs had no spin. It passed by those of the host's hops that the potential, corrected by the case's DFT results, put about 0.3 eV or more under their route's top. Hops in which atoms pass from site to site in a ring round the cell, or that take an antisite about half its width from the rest of the defect, were left out. Each relaxed hop was traced from end to end, in steps that move no atom by more than about 1 Å, so a short one may have no points but its ends and its top. No frequencies were calculated. Each energy is a single point on 39 k-points, with a search for lower electronic states, extrapolated from a smearing of 0.15 eV. There the program solves a few k-points and interpolates to the rest, and the search's trials take a coarser mesh. The other methods are such single points on r²SCAN's deciding structures, on 39 k-points, scaled to their own volume of RhAl: PBEsol (360 eV, lengths × 0.9977) and RPBE (360 eV, lengths × 1.0142). Lengths, charges and moments are r²SCAN's. A route is a chain of hops that carries Ti on without end, at least partly along the named direction, and its migration barrier is its highest point over that defect's lowest form. A guest and its vacancy or extra atom travel together, within about half the cell's width, so routes on which they part are left out. Of the host's atoms only Rh was sent from site to site, so forms and routes with antisites weren't sought, though any that turned up count. They could raise or lower the barrier. Each migration barrier counts from the lowest state in its own cell, so where the boundary binds the mover it can have a higher one than the crystal and still carry more.", "known_errors": "In random cases without a gap, a second search, twice as hard and on another potential, changed the easiest direction's value by 0.03 eV on average (2% of the mean value), and by over 0.1 eV in 4 of 32, and the other direction's by 0.02 eV on average (1% of the mean value), and by over 0.1 eV in 3 of 32. In tests, mostly of metals' grain boundaries, a new search in a cell of about twice the area changed the easiest direction's value by 0.15 eV on average (8% of the mean value), and by over 0.1 eV in 7 of 12, and the other direction's by 0.13 eV on average (6% of the mean value), and by over 0.1 eV in 3 of 11. One ordered boundary or interface at 0 K isn't a real one, which is more disordered and has many routes. ", "lab_check": "Too few measurements could be compared to pass or fail our migration barriers in conducting compounds. The mean error of r²SCAN was 1.56 eV for 3 loosely measured activation energies of guests in films of TiN (205% of their size, with all of ours too high). Such measurements disagree widely, and a film may have open gaps between its grains.", "clean_boundary": {"method": "r²SCAN", "crystal": "CsCl type", "sigma": 3, "disorientation_deg": 60.0, "energy_J_m2": 1.667, "excess_volume_A": 0.4, "work_of_separation_J_m2": 3.26, "roomiest_hole_radius_A": 2.08, "roomiest_hole_radius_in_the_bulk_A": 1.67, "repeat_in_coincidence_cells": 1, "found_by": "A search of 989 trials on interatomic potentials, ranked by the learned PET-MAD, varied the grains' slide, the boundary's number of atoms and its repeat, at the crystal's composition. r²SCAN relaxed the lowest candidates, and this is the lowest of those that ended soundly, or the simplest that ties with it."}, "doubts": ["Some of these results are doubtful; see the notes after them."], "in_the_perfect_crystal": [{"defect": "Ti in place of Rh, with one Rh vacancy", "searched": {"PET-MAD": {"starts": 20, "forms": 4, "paths": 15}, "r²SCAN": {"forms": 3, "paths": 2}}, "forms": [{"form": "A", "Ti": {"neighbours_A": {"Al": [2.65, 2.66, 2.66, 2.66, 2.66, 2.67, 2.69, 2.69], "Rh": [2.89, 2.91, 2.93, 2.94, 3.01, 3.01]}, "next_atom_beyond_those_A": 4.18, "Voronoi_volume_A3": 14.1, "from_the_nearest_Rh_site_A": 0.07, "Bader_charge_e": 1.02, "moment_muB": 0.97}, "emptiest_Rh_site_before_it_was_emptied": {"neighbours_A": {"Al": [2.58, 2.58, 2.58, 2.58, 2.58, 2.58, 2.58, 2.58], "Rh": [2.98, 2.98, 2.98, 2.98, 2.98, 2.98]}, "next_atom_beyond_those_A": 4.21, "Voronoi_volume_A3": 13.2}, "nearest_atom_to_that_site_now_A": 2.41, "Ti_to_that_A": 4.14, "over_the_lowest_form_eV": {"r²SCAN": 0.0}}, {"form": "B", "Ti": {"neighbours_A": {"Al": [2.63, 2.63, 2.63, 2.63, 2.67, 2.67, 2.67, 2.67], "Rh": [2.81, 2.91, 2.92, 2.93, 2.93]}, "next_atom_beyond_those_A": 4.14, "Voronoi_volume_A3": 13.9, "from_the_nearest_Rh_site_A": 0.12, "Bader_charge_e": 0.85, "moment_muB": 0.93}, "emptiest_Rh_site_before_it_was_emptied": {"neighbours_A": {"Al": [2.58, 2.58, 2.58, 2.58, 2.58, 2.58, 2.58, 2.58], "Rh": [2.98, 2.98, 2.98, 2.98, 2.98, 2.98]}, "next_atom_beyond_those_A": 4.21, "Voronoi_volume_A3": 13.2}, "nearest_atom_to_that_site_now_A": 2.44, "Ti_to_that_A": 3.1, "over_the_lowest_form_eV": {"r²SCAN": 0.87}}], "main_hops": [{"hop": 1, "between_forms": ["B", "B"], "atoms_that_move_A": [["Ti", 3.23]], "Ti_at_the_top": {"neighbours_A": {"Al": [2.42, 2.42, 2.42, 2.42]}, "next_atom_beyond_those_A": 3.31, "Voronoi_volume_A3": 17.7, "Bader_charge_e": 0.28}, "top_over_its_two_ends_eV": {"r²SCAN": [1.85, 1.85]}, "top_over_the_lowest_form_eV": {"r²SCAN": 2.72}}, {"hop": 2, "between_forms": ["A", "B"], "atoms_that_move_A": [["Rh", 3.05]], "Rh_at_the_top": {"neighbours_A": {"Al": [2.32, 2.32, 2.34, 2.34]}, "next_atom_beyond_those_A": 3.25, "Voronoi_volume_A3": 17.0, "Bader_charge_e": -1.85, "moment_muB": 0.03}, "top_over_its_two_ends_eV": {"r²SCAN": [3.81, 2.94]}, "top_over_the_lowest_form_eV": {"r²SCAN": 3.81}}], "lowest_route_in_any_direction": {"hops_in_a_repeat": 5, "repeat_A": 2.98, "highest_hop": 2, "migration_barrier_eV": {"r²SCAN": 3.81, "PBEsol": 3.8, "RPBE": 3.41}}}], "at_the_boundary": [{"defect": "Ti in place of Rh, with one Rh vacancy", "searched": {"PET-MAD": {"starts": 47, "forms": 46, "paths": 190}, "r²SCAN": {"forms": 6, "paths": 4, "further_tops_looked_at": 4}}, "forms": [{"form": "A", "Ti": {"height_A": 1.07, "neighbours_A": {"Rh": [2.55, 2.68, 2.68, 2.94], "Al": [2.73, 2.8, 2.8, 2.83, 3.0, 3.0, 3.22, 3.22]}, "next_atom_beyond_those_A": 3.33, "Voronoi_volume_A3": 16.2, "from_the_nearest_Rh_site_A": 0.87}, "emptiest_Rh_site_before_it_was_emptied": {"height_A": 1.93, "neighbours_A": {"Al": [2.53, 2.53, 2.53, 2.55, 2.55, 2.55, 2.55], "Rh": [2.99, 2.99, 2.99, 3.11, 3.11, 3.11]}, "next_atom_beyond_those_A": 3.87, "Voronoi_volume_A3": 14.4}, "nearest_atom_to_that_site_now_A": 1.95, "Ti_to_that_A": 4.3, "over_the_lowest_form_eV": {"r²SCAN": 0.0}}, {"form": "B", "Ti": {"height_A": 0.21, "neighbours_A": {"Al": [2.71, 2.84, 2.84, 2.85, 2.94, 3.01, 3.01, 3.03], "Rh": [2.86, 2.86, 2.87, 3.23, 3.23, 3.24]}, "next_atom_beyond_those_A": 4.21, "Voronoi_volume_A3": 17.6, "from_the_nearest_Rh_site_A": 0.21, "moment_muB": 0.86}, "emptiest_Rh_site_before_it_was_emptied": {"height_A": 1.93, "neighbours_A": {"Al": [2.53, 2.53, 2.53, 2.55, 2.55, 2.55, 2.55], "Rh": [2.99, 2.99, 2.99, 3.11, 3.11, 3.11]}, "next_atom_beyond_those_A": 3.87, "Voronoi_volume_A3": 14.4}, "nearest_atom_to_that_site_now_A": 2.14, "Ti_to_that_A": 5.16, "over_the_lowest_form_eV": {"r²SCAN": 0.52}}, {"form": "C", "Ti": {"height_A": 0.29, "neighbours_A": {"Rh": [2.15, 2.42, 2.52, 2.53, 2.55], "Al": [2.82, 2.84, 2.84, 2.87, 2.91, 2.92]}, "next_atom_beyond_those_A": 3.43, "Voronoi_volume_A3": 13.1, "from_the_nearest_Rh_site_A": 1.64}, "emptiest_Rh_site_before_it_was_emptied": {"height_A": 1.93, "neighbours_A": {"Al": [2.53, 2.53, 2.53, 2.55, 2.55, 2.55, 2.55], "Rh": [2.99, 2.99, 2.99, 3.11, 3.11, 3.11]}, "next_atom_beyond_those_A": 3.87, "Voronoi_volume_A3": 14.4}, "nearest_atom_to_that_site_now_A": 2.21, "Ti_to_that_A": 4.51, "over_the_lowest_form_eV": {"r²SCAN": 1.83}}, {"form": "D", "Ti": {"height_A": 1.18, "neighbours_A": {"Al": [2.65, 2.67, 2.67, 2.85, 2.86, 2.86, 3.24], "Rh": [2.7, 2.7, 3.1]}, "next_atom_beyond_those_A": 3.38, "Voronoi_volume_A3": 17.4, "from_the_nearest_Rh_site_A": 0.75, "moment_muB": 1.05}, "emptiest_Rh_site_before_it_was_emptied": {"height_A": 0.0, "neighbours_A": {"Al": [2.71, 2.71, 2.72, 2.72, 2.72, 2.72, 2.72, 2.72], "Rh": [3.11, 3.11, 3.11, 3.11, 3.11, 3.11]}, "next_atom_beyond_those_A": 4.21, "Voronoi_volume_A3": 16.2}, "nearest_atom_to_that_site_now_A": 2.69, "Ti_to_that_A": 2.7, "over_the_lowest_form_eV": {"r²SCAN": 1.9}}], "main_hops": [{"hop": 1, "between_forms": ["B", "C"], "atoms_that_move_A": [["Rh", 3.11], ["Ti", 2.41]], "Ti_at_the_top": {"height_A": 0.14, "neighbours_A": {"Rh": [2.23, 2.34, 2.36]}, "next_atom_beyond_those_A": 2.68, "Voronoi_volume_A3": 13.5}, "top_over_its_two_ends_eV": {"r²SCAN": [1.82, 0.51]}, "top_over_the_lowest_form_eV": {"r²SCAN": 2.34}}, {"hop": 2, "between_forms": ["D", "A"], "atoms_that_move_A": [["Rh", 3.14]], "Rh_at_the_top": {"height_A": 1.21, "neighbours_A": {"Al": [2.41, 2.41, 2.49, 2.52]}, "next_atom_beyond_those_A": 2.94, "Voronoi_volume_A3": 17.0, "moment_muB": 0.06}, "top_over_its_two_ends_eV": {"r²SCAN": [0.5, 2.39]}, "top_over_the_lowest_form_eV": {"r²SCAN": 2.39}}], "lowest_route_along_[1-10]": {"hops_in_a_repeat": 10, "repeat_A": {"[1-10]": 2.11, "[11-2]": 3.65}, "highest_hop": 2, "migration_barrier_eV": {"r²SCAN": 2.39, "PBEsol": 2.41, "RPBE": 2.12}}, "lowest_route_along_[11-2]": {"hops_in_a_repeat": 10, "repeat_A": {"[1-10]": 2.11, "[11-2]": 3.65}, "highest_hop": 2, "migration_barrier_eV": {"r²SCAN": 2.39, "PBEsol": 2.41, "RPBE": 2.12}}}], "result": {"in the perfect crystal": {"migration_barrier_eV": {"r²SCAN": 3.81, "PBEsol": 3.8, "RPBE": 3.41}}, "along [1-10]": {"migration_barrier_eV": {"r²SCAN": 2.39, "PBEsol": 2.41, "RPBE": 2.12}}, "along [11-2]": {"migration_barrier_eV": {"r²SCAN": 2.39, "PBEsol": 2.41, "RPBE": 2.12}}, "segregation_energy_eV_negative_if_bound": {"r²SCAN": -1.62, "PBEsol": -1.72, "RPBE": -1.44}, "easiest_top_over_the_lowest_state_in_the_perfect_crystal_eV": {"r²SCAN": 0.77, "PBEsol": 0.68, "RPBE": 0.68}, "easiest_direction_less_the_perfect_crystal_eV": {"r²SCAN": -1.42, "PBEsol": -1.4, "RPBE": -1.29}, "agreement": "The methods agree on the sign. In r²SCAN, PBEsol and RPBE the migration barrier is lower along the boundary. They span 0.13 eV, or 9% of the largest.", "with_the_segregation_energy_counted": {"about": "That difference plus the segregation energy is the change in the activation energy of the flux that this defect carries, while it's dilute and in equilibrium with the perfect crystal. A strongly bound one soon fills its sites, and then gains less. Another defect may carry more.", "easiest_direction_less_the_perfect_crystal_eV": {"r²SCAN": -3.04, "PBEsol": -3.12, "RPBE": -2.73}, "agreement": "The methods agree on the sign. In r²SCAN, PBEsol and RPBE that flux has a lower activation energy along the boundary. They span 0.39 eV, or 13% of the largest."}, "log10_rates": {"about": "The common logarithm of (kT/h) exp(−E/kT), per second, with that migration barrier as E. The prefactor is assumed, and entropies and correlation are left out, so it may be off by a few powers of ten. It's for a defect that is already there.", "at_100_C": {"easiest direction": {"r²SCAN": -19.4, "PBEsol": -19.7, "RPBE": -15.7, "spread": 4.0}, "perfect crystal": {"r²SCAN": -38.6, "PBEsol": -38.4, "RPBE": -33.2, "spread": 5.4}}, "at_400_C": {"easiest direction": {"r²SCAN": -4.7, "PBEsol": -4.9, "RPBE": -2.7, "spread": 2.2}, "perfect crystal": {"r²SCAN": -15.4, "PBEsol": -15.3, "RPBE": -12.4, "spread": 3.0}}}}, "structures": {"of": "Ti in place of Rh, with one Rh vacancy, at the boundary, relaxed in r²SCAN", "cell_A": [[8.4246, 0.0, 0.0], [4.2123, 7.2959, 0.0], [0.0, 0.0, 24.8671]], "boundary_at_z_A": 12.43, "symbols": "Al Al Al Al Al Al Al Al Rh Rh Rh Rh Rh Rh Rh Rh Rh Rh Rh Rh Al Al Al Al Al Al Al Al Al Al Al Al Al Al Al Al Al Al Al Al Al Al Al Al Al Al Al Al Al Al Al Al Al Al Al Al Al Al Al Al Al Al Al Al Al Al Al Al Rh Rh Rh Rh Rh Rh Rh Rh Rh Rh Rh Rh Rh Rh Rh Rh Rh Rh Rh Rh Rh Rh Rh Rh Rh Rh Rh Rh Rh Rh Rh Rh Rh Rh Rh Rh Rh Rh Rh Rh Rh Rh Ti", "lowest_form_A": [[0.0, 0.0, 1.22], [0.0, 0.0, 23.64], [2.11, 3.65, 1.22], [2.11, 3.65, 23.64], [4.21, 0.0, 1.22], [4.21, 0.0, 23.64], [6.32, 3.65, 1.22], [6.32, 3.65, 23.64], [2.11, 1.22, 0.0], [4.21, 2.43, 1.93], [4.21, 2.43, 22.93], [4.21, 4.86, 0.0], [6.32, 6.08, 1.93], [6.32, 6.08, 22.93], [6.32, 1.22, 0.0], [8.43, 2.43, 1.93], [8.43, 2.43, 22.93], [8.43, 4.86, 0.0], [10.53, 6.08, 1.93], [10.53, 6.08, 22.93], [2.11, 1.21, 2.72], [4.22, 2.43, 4.49], [0.02, -0.01, 6.24], [2.12, 1.21, 8.03], [4.24, 2.4, 9.72], [-0.08, -0.59, 11.15], [-0.03, 0.06, 13.55], [4.18, 2.45, 15.13], [2.09, 1.22, 16.9], [-0.01, 0.0, 18.62], [4.2, 2.44, 20.38], [2.1, 1.22, 22.15], [4.22, 4.86, 2.72], [6.32, 6.07, 4.49], [2.12, 3.63, 6.24], [4.23, 4.85, 8.07], [6.36, 6.06, 9.72], [2.58, 4.01, 11.15], [2.03, 3.63, 13.55], [6.28, 6.09, 15.13], [4.19, 4.87, 16.88], [2.1, 3.65, 18.62], [6.31, 6.08, 20.38], [4.21, 4.87, 22.15], [6.32, 1.21, 2.72], [8.43, 2.43, 4.49], [4.22, -0.01, 6.23], [6.35, 1.21, 7.97], [8.43, 2.42, 9.71], [4.36, -0.09, 11.19], [4.19, 0.01, 13.64], [8.4, 2.44, 15.14], [6.3, 1.22, 16.9], [4.2, 0.0, 18.64], [8.42, 2.44, 20.38], [6.32, 1.22, 22.15], [8.43, 4.86, 2.72], [10.54, 6.07, 4.48], [6.33, 3.64, 6.23], [8.44, 4.84, 7.97], [10.51, 6.09, 9.61], [6.21, 3.7, 11.18], [6.31, 3.65, 13.64], [10.52, 6.08, 15.13], [8.41, 4.87, 16.9], [6.3, 3.65, 18.64], [10.52, 6.08, 20.38], [8.42, 4.86, 22.15], [0.01, -0.0, 3.68], [2.12, 1.2, 5.37], [4.22, 2.42, 7.1], [0.04, 0.01, 8.8], [4.21, 2.37, 12.42], [2.09, 1.22, 14.3], [-0.01, 0.01, 16.06], [4.2, 2.44, 17.77], [2.09, 1.22, 19.49], [-0.01, 0.0, 21.18], [2.11, 3.64, 3.68], [4.22, 4.86, 5.38], [6.33, 6.07, 7.1], [2.12, 3.6, 8.81], [6.37, 6.11, 12.42], [4.2, 4.87, 14.29], [2.09, 3.65, 16.06], [6.3, 6.08, 17.77], [4.2, 4.87, 19.49], [2.1, 3.65, 21.18], [4.22, -0.0, 3.68], [6.32, 1.2, 5.37], [8.45, 2.42, 7.06], [4.21, -0.0, 8.78], [6.39, 1.2, 10.54], [8.42, 2.43, 12.43], [6.29, 1.23, 14.36], [4.18, 0.01, 16.1], [8.41, 2.44, 17.77], [6.31, 1.22, 19.49], [4.21, 0.0, 21.18], [6.32, 3.64, 3.68], [8.44, 4.86, 5.37], [10.55, 6.07, 7.08], [6.35, 3.63, 8.76], [8.47, 4.81, 10.55], [10.51, 6.09, 12.47], [8.39, 4.88, 14.36], [6.29, 3.66, 16.1], [10.52, 6.08, 17.77], [8.42, 4.87, 19.49], [6.31, 3.65, 21.18], [2.0, 1.28, 11.36]], "top_of_the_easiest_route_A": [[0.0, 0.0, 1.22], [0.0, 0.0, 23.64], [2.11, 3.65, 1.22], [2.11, 3.65, 23.64], [4.21, 0.0, 1.22], [4.21, 0.0, 23.64], [6.32, 3.65, 1.22], [6.32, 3.65, 23.64], [2.11, 1.22, 0.0], [4.21, 2.43, 1.93], [4.21, 2.43, 22.93], [4.21, 4.86, 0.0], [6.32, 6.08, 1.93], [6.32, 6.08, 22.93], [6.32, 1.22, 0.0], [8.43, 2.43, 1.93], [8.43, 2.43, 22.93], [8.43, 4.86, 0.0], [10.53, 6.08, 1.93], [10.53, 6.08, 22.93], [2.11, 1.21, 2.72], [4.21, 2.42, 4.48], [0.0, -0.01, 6.21], [2.11, 1.19, 8.01], [4.23, 2.38, 9.74], [-0.12, -0.39, 11.15], [-0.01, 0.07, 13.6], [4.21, 2.46, 15.13], [2.1, 1.23, 16.92], [0.0, 0.01, 18.65], [4.21, 2.44, 20.39], [2.11, 1.22, 22.16], [4.21, 4.86, 2.71], [6.32, 6.07, 4.48], [2.11, 3.63, 6.22], [4.21, 4.84, 8.01], [6.21, 6.02, 9.73], [1.9, 3.86, 11.2], [2.18, 3.64, 13.62], [6.32, 6.11, 15.16], [4.21, 4.89, 16.91], [2.11, 3.66, 18.64], [6.32, 6.09, 20.39], [4.21, 4.87, 22.16], [6.32, 1.21, 2.71], [8.42, 2.42, 4.48], [4.2, -0.02, 6.22], [6.31, 1.19, 7.93], [8.46, 2.36, 9.68], [4.4, -0.18, 11.19], [4.2, 0.06, 13.64], [8.43, 2.46, 15.16], [6.33, 1.23, 16.92], [4.21, 0.01, 18.65], [8.43, 2.44, 20.39], [6.32, 1.22, 22.16], [8.42, 4.86, 2.71], [10.53, 6.07, 4.47], [6.31, 3.63, 6.22], [8.41, 4.83, 7.9], [10.56, 6.02, 9.61], [6.48, 3.51, 11.19], [6.27, 3.68, 13.65], [10.53, 6.1, 15.16], [8.43, 4.88, 16.91], [6.32, 3.66, 18.65], [10.53, 6.09, 20.39], [8.43, 4.87, 22.16], [0.0, -0.01, 3.68], [2.11, 1.2, 5.36], [4.2, 2.41, 7.08], [0.03, -0.0, 8.73], [2.09, 1.23, 14.35], [0.01, 0.02, 16.12], [4.22, 2.45, 17.8], [2.11, 1.23, 19.51], [0.0, 0.01, 21.19], [2.1, 3.64, 3.68], [4.21, 4.85, 5.36], [6.31, 6.06, 7.08], [2.12, 3.59, 8.79], [4.25, 4.42, 11.23], [6.37, 6.16, 12.41], [4.22, 4.91, 14.36], [2.12, 3.66, 16.09], [6.33, 6.09, 17.8], [4.21, 4.88, 19.5], [2.11, 3.65, 21.19], [4.21, -0.01, 3.67], [6.31, 1.2, 5.35], [8.43, 2.42, 7.04], [4.18, -0.01, 8.77], [6.38, 1.12, 10.45], [8.47, 2.51, 12.45], [6.32, 1.25, 14.42], [4.21, 0.03, 16.1], [8.43, 2.46, 17.79], [6.32, 1.23, 19.51], [4.21, 0.01, 21.19], [6.32, 3.64, 3.68], [8.42, 4.86, 5.35], [10.54, 6.05, 7.07], [6.28, 3.6, 8.76], [8.35, 4.85, 10.38], [10.5, 6.12, 12.52], [8.41, 4.88, 14.37], [6.31, 3.67, 16.11], [10.53, 6.09, 17.79], [8.43, 4.88, 19.51], [6.32, 3.65, 21.19], [2.11, 1.17, 11.29]]}, "notes_on_the_results": {"doubts": ["For Ti in place of Rh, with one Rh vacancy, at the boundary: its route along [1-10] passes a form with an atom on another element's site, and such routes weren't sought systematically.", "For Ti in place of Rh, with one Rh vacancy, at the boundary: its route along [11-2] passes a form with an atom on another element's site, and such routes weren't sought systematically.", "For Ti in place of Rh, with one Rh vacancy, at the boundary: the final single point at its highest point along [1-10] is magnetic, which lowers it by 0.05 eV in r²SCAN, and it wasn't relaxed in that state.", "For Ti in place of Rh, with one Rh vacancy, at the boundary: the final single point at its highest point along [11-2] is magnetic, which lowers it by 0.05 eV in r²SCAN, and it wasn't relaxed in that state.", "For Ti in place of Rh, with one Rh vacancy, in the perfect crystal: the final single point at its lowest form is magnetic, which lowers it by 0.10 eV in r²SCAN, and it wasn't relaxed in that state.", "For Ti in place of Rh, with one Rh vacancy, in the perfect crystal: the final single point at its highest point in any direction is magnetic, which lowers it by 0.23 eV in r²SCAN and 0.07 eV in RPBE, and it wasn't relaxed in that state."]}, "run_times": ["search for forms and paths on the learned potential PET-MAD (111 atoms): 2,648 s on 16 vCPUs (AMD EPYC).", "r²SCAN relaxations of forms, paths and saddles in the DFT code, 7 runs (111 atoms): 9 to 74 s each on one H100.", "force constants on the learned potential PET-MAD, from which DFT's optimiser starts, 4 runs (111 atoms): 30 to 95 s each on 8 vCPUs (AMD EPYC).", "search for forms and paths on the learned potential PET-MAD, 9 runs (111 to 127 atoms): 2 to 433 s each on 8 vCPUs (AMD EPYC, Intel Xeon).", "r²SCAN single point, with a search for lower electronic states, in the DFT code, 4 runs (111 to 112 atoms): 675 to 751 s each on 8 vCPUs (AMD EPYC 9755, Intel Xeon).", "r²SCAN single point, with a search for lower electronic states, in the DFT code, in which at least one calculation stopped for want of memory, 3 runs (111 atoms): 899 to 1,104 s each on 8 vCPUs (AMD EPYC 9755).", "r²SCAN single point, with a search for lower electronic states, in the DFT code, 10 runs (111 to 432 atoms): 30 to 126 s each on one H100.", "PBEsol stresses of the perfect crystal, for its lattice, in the DFT code (2 atoms): 10 s on 16 vCPUs (AMD EPYC).", "PBEsol single point, with a search for lower electronic states, in the DFT code, 4 runs (111 to 112 atoms): 338 to 494 s each on 8 vCPUs (AMD EPYC 9755, Intel Xeon).", "RPBE stresses of the perfect crystal, for its lattice, in the DFT code (2 atoms): 8 s on 16 vCPUs (AMD EPYC).", "RPBE single point, with a search for lower electronic states, in the DFT code, 4 runs (111 to 112 atoms): 296 to 855 s each on 8 vCPUs (AMD EPYC, AMD EPYC 9755).", "r²SCAN relaxations of forms, paths and saddles in the DFT code, 5 runs (127 atoms): 228 to 623 s each on 8 vCPUs (AMD EPYC 9755).", "PBEsol single point, with a search for lower electronic states, in the DFT code, 2 runs (127 atoms): 22 to 25 s each on one H100.", "RPBE single point, with a search for lower electronic states, in the DFT code, 2 runs (127 atoms): 31 to 32 s each on one H100.", "r²SCAN single point, with a search for lower electronic states, in the DFT code (128 atoms): 207 s on 16 vCPUs (AMD EPYC).", "PBEsol single point, with a search for lower electronic states, in the DFT code (128 atoms): 87 s on 16 vCPUs (AMD EPYC).", "RPBE single point, with a search for lower electronic states, in the DFT code (128 atoms): 80 s on 16 vCPUs (AMD EPYC).", "r²SCAN relaxation (127 atoms): 409 s on 8 vCPUs (AMD EPYC 9755).", "r²SCAN relaxation (431 atoms): 34 s on one H100."]}